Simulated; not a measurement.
{"formula": "Gd5Y11O24", "space_group": "P1", "property": "Bader charges", "method": {"name": "r²SCAN, with Bader's analysis of the density", "program": "our DFT code", "known_error": "In our tests on over 100 crystals, our DFT code's and VASP's mean charges of an element differed by 0.01 e in the median, and by about 0.3 e at most, in perchlorates, where our DFT code's match a calculation with all the electrons."}, "notes": ["A Bader charge is not an oxidation state: in a salt it's usually smaller, and in an alloy it also counts how the atoms share the space.", "Our own script averages the atoms' charges, and gives any maximum of the density on a bond between two like atoms of a non-metal or metalloid to those atoms.", "The remaining notes are on the crystal's structure and ground state.", "The gap in r²SCAN is typically 20 to 30% too narrow, by our tests.", "r²SCAN can choose the wrong magnetic order, or give one to a crystal that really has none."], "caution": "The crystal's structure or ground state is in some doubt; see the notes after the results.", "values": {"mean_charges_e": {"Gd": 2.12, "Y": 2.21, "O": -1.46}, "mean_basin_volumes_Å3": {"Gd": 15.2, "Y": 13.0, "O": 16.2}}, "structure": {"cell": {"a": 9.228, "b": 9.244, "c": 9.245, "alpha": 109.54, "beta": 109.39, "gamma": 109.44}, "sites": [["Gd", "1a", 0, 0, 0], ["Gd", "1a", 0.0315, 0.749, 0.2183], ["Gd", "1a", 0.3143, 0.7803, 0.0315], ["Gd", "1a", 0.7489, 0.2802, 0.9668], ["Gd", "1a", 0.8125, 0.7807, 0.5308], ["Y", "1a", 0.0319, 0.2493, 0.716], ["Y", "1a", 0.065, 0.5633, 0.5007], ["Y", "1a", 0.2503, 0.2829, 0.4686], ["Y", "1a", 0.2818, 0.0312, 0.7486], ["Y", "1a", 0.283, 0.5313, 0.2512], ["Y", "1a", 0.4971, 0.4965, 0.9981], ["Y", "1a", 0.5307, 0.8125, 0.7818], ["Y", "1a", 0.5318, 0.3134, 0.2823], ["Y", "1a", 0.5645, 0.0647, 0.4996], ["Y", "1a", 0.7793, 0.5295, 0.7479], ["Y", "1a", 0.782, 0.032, 0.2505], ["O", "1a", 0.011, 0.3024, 0.4891], ["O", "1a", 0.0134, 0.488, 0.2212], ["O", "1a", 0.0224, 0.0033, 0.2646], ["O", "1a", 0.0449, 0.8022, 0.4822], ["O", "1a", 0.0487, 0.7673, 0.9748], ["O", "1a", 0.055, 0.0452, 0.7913], ["O", "1a", 0.2385, 0.4962, 0.9794], ["O", "1a", 0.2532, 0.2635, 0.2114], ["O", "1a", 0.2717, 0.7927, 0.7793], ["O", "1a", 0.2926, 0.2701, 0.7174], ["O", "1a", 0.3157, 0.8015, 0.2938], ["O", "1a", 0.3243, 0.5628, 0.5211], ["O", "1a", 0.5089, 0.0179, 0.7049], ["O", "1a", 0.5105, 0.2914, 0.5208], ["O", "1a", 0.5167, 0.2577, 0.0189], ["O", "1a", 0.5449, 0.0649, 0.2408], ["O", "1a", 0.5501, 0.5704, 0.2779], ["O", "1a", 0.5549, 0.7594, 0.0105], ["O", "1a", 0.7365, 0.7567, 0.7376], ["O", "1a", 0.7474, 0.5405, 0.9865], ["O", "1a", 0.7709, 0.9916, 0.4775], ["O", "1a", 0.7888, 0.0697, 0.0213], ["O", "1a", 0.8123, 0.5172, 0.5094], ["O", "1a", 0.8236, 0.3031, 0.7574]], "relaxed_in": "r²SCAN", "starting_structure": "a guess, made by putting other elements into another crystal's structure, and relaxing or resizing it with learned potentials"}, "ground_state": {"method": "r²SCAN", "program": "our DFT code", "energy_above_hull_meV_per_atom": 1, "magnetic_order": "ferrimagnetic", "kind_of_order_is_decided_in_this_method": false}, "notes_on_the_results": {"notes": ["The remaining notes are on the crystal's structure and ground state.", "The magnetic order is undecided, since the lowest states are too close to rank with confidence.", "The gap depends on the order: in r²SCAN and on the same k-points, another state, with opposed spins and no net moment, has a gap that is 0.05 eV wider."]}, "run_times": {"this_property": ["Our DFT code, r²SCAN single point with Bader charges (40 atoms, 4×4×4 k-mesh, spin-polarised): 4.0 min on 16 vCPUs (AMD EPYC)."]}}